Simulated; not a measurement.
{"formula": "Al2GeO5", "space_group": "P-1", "property": "phonon spectrum", "method": {"name": "harmonic phonons by finite displacements in r²SCAN", "program": "The DFT code for the forces and phonopy 4.13 for the interpolation, with our own scripts for the force constants and sums", "known_error": "In our tests of r²SCAN on insulators without moments, the highest optical frequency at Γ, without any longitudinal shift, was typically 1.3% from the measured one (91 crystals) and the entropy at 298 K 1.2% (62), with nine in ten within about 6 and 4%, but one soft polar mode was 30% too low."}, "notes": ["The force constants are from frozen waves at 8 distinct wavevectors, on a superlattice that is at least 11 Å across.", "The LO–TO splitting is from Born charges and ε∞ found by perturbation theory with r²SCAN.", "The optical frequencies at Γ are without the shift of the longitudinal modes.", "The sums over the modes are given whether or not the crystal survives to each temperature, and leave out anharmonicity and thermal expansion.", "An instability between the calculated wavevectors could be missed, as could a weak one to a uniform strain.", "The Debye temperature is that of a Debye spectrum with the same mean frequency, and can lie far from the usual one, which rests on the sound waves.", "The dispersion's lines are in the reciprocal axes of the conventional cell, and run from Γ up to the wave that doubles the primitive cell. A point with * is interpolated, which is least sure for the lowest branches, and can make a real mode imaginary. At ζ = 0 the longitudinal modes have their shift for that direction. Only the lowest and the highest modes are listed, and … stands for the rest.", "Wavevectors q are in the reciprocal axes of the conventional cell.", "The remaining notes are on the crystal's structure and ground state.", "The gap in r²SCAN is typically 20 to 30% too narrow, by our tests."], "structure": {"cell": {"a": 5.641, "b": 7.262, "c": 8.03, "alpha": 73.91, "beta": 89.86, "gamma": 78.86}, "sites": [["Al", "2i", 0.0446, 0.3177, 0.2971], ["Al", "2i", 0.1409, 0.9025, 0.3898], ["Al", "2i", 0.3392, 0.1078, 0.0885], ["Al", "2i", 0.4484, 0.7083, 0.6974], ["Ge", "2i", 0.2059, 0.7015, 0.066], ["Ge", "2i", 0.309, 0.2944, 0.6679], ["O", "2i", 0.048, 0.2918, 0.0597], ["O", "2i", 0.0583, 0.2833, 0.5475], ["O", "2i", 0.1367, 0.8826, 0.631], ["O", "2i", 0.1639, 0.8989, 0.159], ["O", "2i", 0.2519, 0.5117, 0.7326], ["O", "2i", 0.258, 0.4882, 0.2438], ["O", "2i", 0.3215, 0.1185, 0.3183], ["O", "2i", 0.3732, 0.1029, 0.8625], ["O", "2i", 0.4425, 0.7256, 0.4607], ["O", "2i", 0.4465, 0.7171, 0.9284]], "relaxed_in": "r²SCAN", "starting_structure": "a guess, made by putting other elements into another crystal's structure, and relaxing or resizing it with learned potentials"}, "values": {"has_imaginary_modes": false, "highest_frequency_cm-1": 934, "optical_frequencies_at_gamma_cm-1": [137, 162, 184, 186, 197, 203, 207, 220, 224, 239, 243, 249, 251, 264, 268, 276, 278, 287, 296, 303, 304, 313, 322, 326, 329, 337, 341, 342, 357, 358, 363, 374, 375, 388, 389, 394, 413, 413, 418, 429, 432, 445, 452, 457, 466, 469, 472, 473, 478, 481, 487, 495, 506, 509, 515, 530, 533, 537, 545, 550, 559, 561, 570, 576, 583, 591, 596, 602, 609, 613, 621, 639, 650, 651, 665, 669, 686, 753, 771, 778, 782, 793, 793, 796, 806, 812, 820, 840, 850, 862, 863, 874, 881], "highest_longitudinal_frequency_at_gamma_cm-1": 934, "frequencies_at_zone_boundary_cm-1": {"q = (0, 1/2, 0)": [91, 93, 109, 132, 162, 183, 186, 197, 199, 204, 211, 221, 232, 241, 244, 247, 254, 263, 275, 282, 289, 296, 300, 308, 314, 323, 326, 328, 331, 334, 337, 356, 365, 368, 373, 378, 383, 386, 403, 412, 424, 424, 429, 432, 442, 462, 463, 463, 472, 476, 480, 483, 485, 492, 502, 507, 512, 516, 524, 529, 537, 546, 550, 564, 575, 576, 587, 589, 590, 596, 606, 614, 621, 622, 650, 651, 660, 684, 686, 705, 764, 769, 784, 792, 793, 797, 803, 813, 821, 845, 849, 855, 859, 864, 878, 899], "q = (0, 0, 1/2)": [99, 106, 118, 122, 154, 161, 169, 179, 182, 207, 213, 220, 235, 236, 246, 249, 257, 267, 272, 282, 285, 290, 291, 301, 309, 322, 327, 333, 341, 350, 359, 367, 370, 373, 381, 385, 394, 403, 404, 410, 410, 422, 429, 436, 438, 440, 455, 459, 473, 476, 478, 481, 482, 486, 499, 503, 514, 517, 519, 520, 550, 552, 558, 565, 566, 570, 579, 582, 600, 601, 601, 613, 619, 632, 636, 648, 669, 672, 689, 716, 764, 775, 780, 784, 794, 796, 804, 807, 812, 823, 839, 854, 862, 874, 903, 922], "q = (0, 1/2, 1/2)": [121, 128, 131, 137, 140, 158, 161, 187, 199, 210, 215, 224, 240, 243, 249, 252, 258, 264, 267, 274, 278, 287, 291, 298, 303, 310, 329, 329, 340, 346, 352, 357, 361, 363, 375, 380, 397, 401, 410, 417, 425, 425, 427, 436, 442, 445, 454, 462, 467, 475, 477, 479, 485, 491, 494, 499, 501, 509, 528, 533, 545, 553, 556, 572, 574, 576, 583, 584, 595, 600, 606, 613, 621, 623, 643, 644, 653, 664, 711, 742, 761, 764, 767, 789, 791, 797, 806, 812, 813, 819, 841, 852, 878, 883, 888, 908], "q = (1/2, 0, 0)": [126, 128, 159, 162, 176, 188, 191, 193, 201, 209, 211, 226, 240, 244, 245, 250, 253, 276, 277, 290, 296, 308, 309, 322, 322, 335, 337, 345, 347, 349, 354, 360, 361, 368, 375, 377, 397, 398, 406, 409, 414, 424, 429, 436, 439, 447, 457, 464, 482, 484, 484, 487, 491, 496, 499, 507, 513, 519, 524, 526, 528, 537, 544, 551, 553, 559, 568, 574, 584, 592, 606, 609, 610, 622, 635, 644, 665, 682, 701, 719, 750, 775, 779, 783, 786, 797, 802, 823, 842, 847, 852, 854, 861, 864, 884, 894], "q = (1/2, 0, 1/2)": [141, 148, 149, 158, 161, 168, 173, 183, 188, 208, 226, 228, 237, 243, 248, 258, 264, 268, 285, 289, 292, 303, 314, 316, 330, 336, 342, 342, 349, 352, 363, 365, 374, 383, 385, 391, 393, 398, 407, 410, 414, 417, 420, 423, 435, 437, 447, 459, 472, 475, 479, 484, 487, 496, 499, 510, 514, 519, 526, 527, 533, 539, 544, 546, 556, 562, 566, 574, 587, 589, 596, 604, 613, 628, 638, 640, 679, 680, 700, 705, 758, 776, 778, 788, 793, 797, 798, 819, 842, 851, 851, 852, 856, 883, 887, 889], "q = (1/2, 1/2, 1/2)": [144, 159, 162, 166, 177, 182, 188, 193, 193, 206, 207, 221, 223, 231, 247, 262, 265, 266, 278, 280, 291, 300, 316, 320, 328, 332, 335, 347, 348, 355, 363, 365, 372, 377, 384, 389, 395, 401, 405, 407, 415, 418, 429, 431, 440, 448, 459, 462, 467, 471, 477, 480, 489, 495, 504, 509, 511, 520, 523, 528, 529, 534, 537, 546, 561, 566, 566, 572, 578, 579, 604, 613, 621, 628, 639, 651, 664, 676, 700, 717, 748, 770, 783, 787, 787, 794, 804, 818, 847, 849, 859, 862, 863, 869, 878, 880], "q = (1/2, 1/2, 0)": [153, 154, 163, 170, 181, 182, 184, 191, 202, 203, 214, 219, 229, 230, 249, 251, 262, 273, 285, 289, 297, 297, 313, 315, 329, 329, 332, 337, 345, 350, 363, 365, 367, 371, 377, 384, 394, 397, 401, 413, 425, 426, 432, 435, 443, 449, 455, 465, 472, 475, 482, 484, 488, 497, 501, 508, 516, 519, 524, 530, 531, 532, 544, 550, 558, 560, 564, 576, 581, 587, 593, 596, 625, 644, 645, 648, 676, 678, 695, 697, 758, 770, 774, 780, 783, 793, 812, 820, 848, 849, 853, 856, 865, 868, 876, 878]}, "dispersion_cm-1": {"(ζ, 0, 0)": {"ζ = 0": [0, 0, 0, 137, 162, 184, 186, 197, 204, 207, 220, 228, 239, 243, 249, 251, 264, "…", 861, 863, 874, 879, 906], "ζ = 1/4*": [64, 87, 126, 162, 168, 187, 188, 197, 199, 207, 214, 224, 235, 246, 247, "…", 861, 865, 872, 874, 902], "ζ = 1/2": [126, 128, 159, 163, 176, 188, 191, 193, 201, 209, 211, 226, 240, 244, 245, "…", 854, 861, 864, 884, 894]}, "(0, ζ, 0)": {"ζ = 0": [0, 0, 0, 137, 162, 184, 186, 197, 203, 207, 223, 225, 239, 243, 249, 251, 264, "…", 861, 863, 865, 874, 901], "ζ = 1/4*": [49, 61, 104, 124, 165, 170, 189, 191, 197, 206, 220, 229, 239, 240, 249, "…", 859, 862, 862, 876, 900], "ζ = 1/2": [91, 93, 109, 132, 162, 183, 186, 197, 199, 204, 211, 221, 232, 241, 244, "…", 855, 859, 864, 878, 899]}, "(0, 0, ζ)": {"ζ = 0": [0, 0, 0, 137, 162, 184, 186, 197, 204, 207, 220, 225, 239, 243, 249, 251, 264, "…", 850, 863, 874, 879, 934], "ζ = 1/4*": [53, 63, 92, 141, 145, 166, 174, 187, 202, 211, 219, 227, 234, 243, 250, "…", 856, 859, 874, 892, 930], "ζ = 1/2": [99, 106, 118, 122, 154, 161, 169, 179, 182, 207, 213, 221, 235, 236, 246, "…", 854, 862, 874, 903, 922]}}, "density_of_states": {"bin_width_cm-1": 50, "percent_of_modes": [0, 1, 2, 6, 6, 8, 8, 8, 8, 10, 8, 8, 5, 4, 1, 6, 5, 5, 1]}, "mean_frequency_cm-1": 479, "mean_frequency_by_element_cm-1": {"Al": 425, "Ge": 314, "O": 533}, "debye_temperature_of_the_mean_frequency_K": 919, "widest_gap_cm-1": 0, "zero_point_energy_meV_per_atom": 89.1, "vibrational_free_energy_meV_per_atom": {"50 K": 89, "100 K": 89, "200 K": 84, "298 K": 75, "600 K": 14, "1000 K": -119}, "vibrational_entropy_J_per_K_mol_atoms": {"50 K": 0.2, "100 K": 1.6, "200 K": 6.7, "298 K": 12.2, "600 K": 25.9, "1000 K": 37.6}, "isochoric_heat_capacity_J_per_K_mol_atoms": {"50 K": 0.8, "100 K": 3.9, "200 K": 11.3, "298 K": 16.2, "600 K": 22.0, "1000 K": 23.8}, "isochoric_specific_heat_at_298_K_J_per_g_K": 0.629, "mean_on_site_force_constant_N_per_m": {"Al": 330, "Ge": 602, "O": 308}, "rms_displacement_along_one_axis_at_298_K_Å": {"Al": 0.058, "Ge": 0.052, "O": 0.064}, "rms_displacement_along_one_axis_at_0_K_Å": {"Al": 0.042, "Ge": 0.032, "O": 0.049}, "rms_displacement_by_axis_at_298_K_Å": {"Al": {"a": 0.057, "b": 0.06, "c": 0.057}, "Ge": {"a": 0.052, "b": 0.054, "c": 0.049}, "O": {"a": 0.064, "b": 0.065, "c": 0.062}}}, "ground_state": {"method": "r²SCAN", "program": "dft", "energy_above_hull_meV_per_atom": 0, "magnetic_order": "none"}, "notes_on_the_results": {"notes": ["The zone's boundary is listed only where a wave doubles the cell. The softest mode there has 40% of its kinetic energy on O, 35% on Ge and 26% on Al, and moves the atoms mostly along a. O moves furthest.", "The spectrum has no gap wider than 6 cm⁻¹."]}, "run_times": {"this_property": ["r²SCAN single point, 433 runs: from 8 s (32 atoms, 48 k-points) to 39 s (64 atoms, 24 k-points) on 16 vCPUs (AMD EPYC), summing to 2.7 h.", "r²SCAN DFPT permittivity and Born charges with their ground state (32 atoms, 36 k-points, further k-points of its own for the field's response): 37 s on 16 vCPUs (AMD EPYC).", "phonopy, phonon spectrum and thermal properties from given force constants (32 atoms): 22 s on 4 vCPUs (AMD EPYC).", "phonopy, phonon density of states from given force constants (32 atoms): 9 s on 4 vCPUs (AMD EPYC).", "phonopy, phonon dispersion from given force constants (32 atoms): 4 s on 4 vCPUs (AMD EPYC).", "Together these used 43 vCPU-hours."]}}